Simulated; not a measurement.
{"series": "N replaced by 3 X (1.2 per nm², or 1/8 for each (1×1) cell of the unreconstructed face), on bare ZrN(100)", "what_changes": "the halogen X", "about": "These values are gathered from the members' own records, and the series may have further members that aren't given here. A pair of members is compared in the methods that have both. The methods disagree on it if two put it in opposite orders, each by more than any stated margin, and it's otherwise too close to tell if one is within that margin. Signs are counted likewise. A percentage is null where the mean size is within the margin. Agreement between methods doesn't show that they're right.", "quantities": [{"quantity": "the mean energy of N(surface) + 3 HX(g) → 3 X(surface) + NH₃(g), in eV", "methods_and_checks": ["r²SCAN+rVV10, on the lowest structures that a search on learned potentials and DFT's relaxations found. A mean or a change counts from the starting surface. RPBE and rev-vdW-DF2 are single points on the r²SCAN+rVV10 structures and lattice, and of those only rev-vdW-DF2 has dispersion. The cell keeps the untreated lattice, so a modified layer can be strained. Energies have no zero-point, thermal or spin–orbit terms, and none is a barrier. These values haven't been checked against measurements."], "members": [{"member": "F", "note": "The added atoms lie on the surface, and break none of its back bonds.", "r²SCAN+rVV10": -4.66, "RPBE": -3.74, "rev-vdW-DF2": -4.0}, {"member": "Cl", "note": "The added atoms lie on the surface, and break none of its back bonds.", "r²SCAN+rVV10": -4.92, "RPBE": -3.76, "rev-vdW-DF2": -4.27}], "agreement": {"margin": 0.03, "all methods": {"on_each_member's_sign": {"agree": 2, "disagree": 0}, "on_each_pair's_order": {"agree": 0, "disagree": 0, "too_close_to_tell": 1}}, "RPBE against r²SCAN+rVV10": {"on_each_member's_sign": {"agree": 2, "disagree": 0}, "on_each_pair's_order": {"agree": 0, "disagree": 0, "too_close_to_tell": 1}, "mean_difference": 1.04, "mean_absolute_difference_as_percent_of_the_mean_size": 21.7, "mean_absolute_difference_in_changes_between_members_as_percent_of_their_mean_size": 92.3}, "rev-vdW-DF2 against r²SCAN+rVV10": {"on_each_member's_sign": {"agree": 2, "disagree": 0}, "on_each_pair's_order": {"agree": 1, "disagree": 0}, "mean_difference": 0.655, "mean_absolute_difference_as_percent_of_the_mean_size": 13.7, "mean_absolute_difference_in_changes_between_members_as_percent_of_their_mean_size": 3.8}}}, {"quantity": "the change of the work function, in eV", "methods_and_checks": ["r²SCAN+rVV10, on the lowest structures that a search on learned potentials and DFT's relaxations found. A mean or a change counts from the starting surface. RPBE and rev-vdW-DF2 are single points on the r²SCAN+rVV10 structures and lattice, and of those only rev-vdW-DF2 has dispersion. The cell keeps the untreated lattice, so a modified layer can be strained. Energies have no zero-point, thermal or spin–orbit terms, and none is a barrier. These values haven't been checked against measurements."], "members": [{"member": "F", "r²SCAN+rVV10": 1.26, "RPBE": 1.3, "rev-vdW-DF2": 1.16}, {"member": "Cl", "r²SCAN+rVV10": 2.2, "RPBE": 2.26, "rev-vdW-DF2": 2.02}], "agreement": {"margin": 0.03, "all methods": {"on_each_member's_sign": {"agree": 2, "disagree": 0}, "on_each_pair's_order": {"agree": 1, "disagree": 0}}, "RPBE against r²SCAN+rVV10": {"on_each_member's_sign": {"agree": 2, "disagree": 0}, "on_each_pair's_order": {"agree": 1, "disagree": 0}, "mean_difference": 0.05, "mean_absolute_difference_as_percent_of_the_mean_size": 2.9, "mean_absolute_difference_in_changes_between_members_as_percent_of_their_mean_size": 2.1}, "rev-vdW-DF2 against r²SCAN+rVV10": {"on_each_member's_sign": {"agree": 2, "disagree": 0}, "on_each_pair's_order": {"agree": 1, "disagree": 0}, "mean_difference": -0.14, "mean_absolute_difference_as_percent_of_the_mean_size": 8.1, "mean_absolute_difference_in_changes_between_members_as_percent_of_their_mean_size": 8.5}}}, {"quantity": "the energy to take off ZrX(g), in eV", "methods_and_checks": ["r²SCAN+rVV10. Each value is one local removal from the lowest structure that a search found, with ligands from within 5 Å. What stays behind was only relaxed, so a value is an upper bound, and can jump by several eV between members with the atom that was within reach and how well its hole heals. All the methods share those structures, so their agreement doesn't make such a jump a trend in etching. None has been checked against a measurement. RPBE and rev-vdW-DF2 are single points on the r²SCAN+rVV10 structures and lattice, and of those only rev-vdW-DF2 has dispersion. The cell keeps the untreated lattice, so a modified layer can be strained. Energies have no zero-point, thermal or spin–orbit terms, and none is a barrier."], "members": [{"member": "F", "note": "Bonds cut: 4 Zr–N and 1 Zr–F. It had 1 of its 1 ligand already.", "r²SCAN+rVV10": 7.94, "RPBE": 6.64, "rev-vdW-DF2": 8.03}, {"member": "Cl", "note": "Bonds cut: 5 Zr–N. It had 1 of its 1 ligand already.", "r²SCAN+rVV10": 8.33, "RPBE": 7.13, "rev-vdW-DF2": 8.62}], "agreement": {"margin": 0.03, "all methods": {"on_each_member's_sign": {"agree": 2, "disagree": 0}, "on_each_pair's_order": {"agree": 1, "disagree": 0}}, "RPBE against r²SCAN+rVV10": {"on_each_member's_sign": {"agree": 2, "disagree": 0}, "on_each_pair's_order": {"agree": 1, "disagree": 0}, "mean_difference": -1.25, "mean_absolute_difference_as_percent_of_the_mean_size": 15.4, "mean_absolute_difference_in_changes_between_members_as_percent_of_their_mean_size": 25.6}, "rev-vdW-DF2 against r²SCAN+rVV10": {"on_each_member's_sign": {"agree": 2, "disagree": 0}, "on_each_pair's_order": {"agree": 1, "disagree": 0}, "mean_difference": 0.19, "mean_absolute_difference_as_percent_of_the_mean_size": 2.3, "mean_absolute_difference_in_changes_between_members_as_percent_of_their_mean_size": 51.3}}}]}